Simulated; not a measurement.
{"material": "amorphous As₂₆Ge₁₅Te₅₉", "family": "chalcogenide glasses", "design": {"Ge": 15, "As": 26, "Sb": 0, "Si": 0, "Ga": 0, "chalcogens": {"Te": 100}}, "nominal_atomic_percent": {"As": 26, "Ge": 15, "Te": 59.0}, "method": "One small cell of this glass, which a learned potential quenched from the melt. r²SCAN-D3 in the DFT code relaxed the atoms without spin, in a cell whose volume the potential had set, and HSE06 was run on the result. A gap lies between a cell's highest filled and lowest empty levels at Γ. The gap without tail states leaves about four orbitals per hundred atoms out of each band. The formation energy is from the elements' crystals, with no correction. The quench is many orders of magnitude faster than any real melt's, and the glass has no hydrogen or pores, so a deposited film may be denser or lighter. This composition may crystallise or unmix when it is really melted. In tests r²SCAN-D3 lowered the potential's resting cells by 20 to 75 meV/atom, so the potential's structures are approximate.", "check_against_measurements": "None of these values has been checked against measurements.", "atoms_in_the_cell": {"As": 22, "Ge": 12, "Te": 49}, "shows_crystalline_order": false, "formation_energy_ev_per_atom": 0.08, "r2scan_gap_ev": 0.439, "r2scan_gap_without_tail_states_ev": 1.008, "hse06_gap_ev": 0.718, "hse06_gap_without_tail_states_ev": 1.373, "relaxation": {"converged": true, "steps": 12, "energy_change_ev": -2.019, "largest_force_left_ev_per_angstrom": 0.041}, "structure_from_the_learned_potential": {"cubic_cell_side_angstrom": 14.059, "positions_angstrom": {"As": [[0.047, 9.972, 13.638], [6.549, 7.253, 5.68], [8.016, 2.34, 2.315], [1.971, 4.531, 6.757], [0.375, 13.354, 0.627], [3.761, 0.577, 4.815], [2.539, 7.586, 8.502], [12.808, 10.336, 1.769], [0.193, 8.626, 2.899], [10.865, 8.698, 1.633], [0.639, 7.774, 0.595], [1.969, 11.522, 14.046], [11.511, 13.41, 4.381], [13.69, 7.564, 6.376], [13.608, 1.317, 6.129], [4.804, 13.194, 8.326], [5.319, 12.992, 5.875], [10.963, 10.747, 7.265], [13.539, 2.22, 10.094], [8.516, 13.93, 2.474], [13.511, 13.76, 9.867], [6.729, 1.952, 6.822]], "Ge": [[7.847, 11.107, 13.596], [4.397, 8.229, 2.627], [5.873, 1.779, 1.217], [6.885, 4.762, 13.629], [7.018, 10.114, 8.129], [11.424, 2.97, 9.013], [8.349, 4.011, 9.662], [6.822, 8.163, 2.024], [5.79, 8.374, 10.957], [0.758, 9.913, 10.839], [12.175, 7.272, 3.169], [12.949, 9.367, 7.905]], "Te": [[7.467, 7.312, 13.697], [5.084, 2.823, 4.955], [3.965, 5.37, 8.305], [0.679, 12.983, 3.204], [11.577, 7.235, 13.66], [7.321, 12.58, 8.914], [7.314, 9.795, 5.565], [11.03, 13.726, 1.78], [11.755, 3.139, 6.396], [9.004, 13.979, 5.073], [4.651, 13.887, 2.433], [9.318, 1.575, 9.74], [11.719, 13.31, 7.892], [11.369, 10.776, 4.661], [12.572, 2.63, 12.523], [9.92, 9.841, 12.581], [9.047, 3.339, 0.143], [12.468, 4.862, 2.285], [0.572, 1.788, 3.641], [12.112, 13.229, 12.031], [2.227, 12.212, 11.551], [8.0, 6.484, 3.635], [10.595, 5.317, 9.915], [1.652, 2.029, 7.593], [1.81, 1.52, 0.449], [7.708, 4.367, 7.146], [11.253, 7.085, 5.592], [2.521, 4.382, 11.624], [0.988, 10.8, 8.277], [5.02, 1.727, 8.836], [6.186, 4.54, 11.096], [4.518, 9.618, 8.765], [10.298, 11.718, 10.532], [8.179, 8.328, 9.556], [3.359, 10.601, 2.965], [4.053, 6.826, 4.76], [3.251, 7.409, 0.441], [12.544, 8.399, 10.268], [14.024, 5.002, 12.572], [0.821, 4.801, 3.587], [5.935, 0.661, 12.874], [8.445, 13.654, 13.14], [2.642, 1.554, 11.83], [4.781, 4.11, 1.037], [0.017, 5.657, 8.176], [3.53, 11.032, 5.692], [2.414, 7.788, 11.124], [7.689, 10.628, 2.111], [5.611, 10.7, 12.351]]}}, "structure_relaxed_by_dft": {"cubic_cell_side_angstrom": 14.059, "positions_angstrom": {"As": [[13.983, 9.591, 13.787], [6.508, 7.386, 5.836], [8.195, 2.431, 2.441], [1.965, 4.57, 6.614], [0.515, 13.249, 0.405], [3.691, 0.765, 4.786], [2.773, 7.531, 8.475], [12.718, 10.249, 1.751], [0.055, 8.629, 3.125], [10.725, 8.711, 1.574], [0.635, 7.534, 0.955], [1.804, 11.122, 0.136], [11.459, 13.498, 4.513], [13.466, 7.526, 6.446], [13.727, 1.372, 5.764], [4.707, 13.325, 8.282], [5.309, 13.258, 5.86], [10.893, 10.726, 7.245], [13.409, 2.071, 9.865], [8.591, 13.993, 2.366], [13.485, 13.64, 9.481], [6.654, 2.095, 6.732]], "Ge": [[7.968, 11.256, 13.69], [4.393, 8.592, 2.727], [6.04, 1.955, 1.377], [7.032, 4.865, 13.655], [6.975, 10.123, 8.251], [11.338, 2.802, 8.759], [8.441, 4.055, 9.643], [6.823, 8.426, 2.085], [5.759, 8.513, 11.231], [0.889, 9.551, 10.65], [11.908, 7.418, 3.353], [12.806, 9.304, 8.028]], "Te": [[7.42, 7.462, 13.753], [4.943, 3.09, 4.984], [4.102, 5.283, 8.048], [0.532, 13.231, 3.004], [11.467, 6.754, 0.022], [7.166, 12.622, 8.97], [7.448, 9.839, 5.719], [11.171, 13.795, 1.921], [11.707, 3.033, 6.12], [8.885, 13.819, 5.041], [4.776, 14.029, 2.488], [9.168, 1.568, 9.598], [11.399, 13.291, 7.863], [11.644, 10.82, 4.731], [12.588, 2.068, 12.364], [10.193, 10.119, 12.863], [9.144, 3.388, 0.189], [12.144, 4.997, 2.236], [0.581, 2.148, 3.372], [12.254, 12.85, 11.703], [2.175, 11.615, 11.648], [7.768, 6.584, 3.683], [10.792, 5.198, 9.747], [1.687, 2.089, 7.358], [2.632, 0.713, 13.987], [7.837, 4.396, 7.105], [10.985, 7.039, 5.767], [2.229, 4.007, 11.216], [1.041, 10.511, 8.202], [5.153, 1.781, 8.91], [6.366, 4.726, 11.095], [4.495, 9.677, 8.95], [10.156, 11.485, 10.405], [8.262, 8.58, 9.832], [3.227, 10.919, 2.978], [3.992, 7.316, 4.961], [3.261, 7.511, 0.652], [12.575, 8.461, 10.489], [13.996, 4.442, 12.745], [0.57, 5.115, 3.479], [6.18, 0.803, 13.067], [8.688, 13.786, 13.286], [2.294, 1.192, 11.268], [4.889, 4.234, 0.921], [0.173, 5.771, 8.252], [3.525, 11.299, 5.674], [2.545, 7.513, 11.143], [7.792, 10.877, 2.242], [5.625, 10.867, 12.627]]}}, "run_times": ["a learned potential's quench at 0.5 K/ps in LAMMPS, 4 melts to a run, 4 runs (400 atoms): 5,879 to 6,152 s each on 4 vCPUs (AMD EPYC).", "a learned potential's quench of 6 small cells in LAMMPS (78 atoms): 169 s on 4 vCPUs (AMD EPYC).", "r²SCAN-D3 relaxation, 6 runs (78 to 83 atoms): 156 to 1,014 s each on 16 vCPUs (Intel Xeon).", "r²SCAN-D3 single point, 6 runs (78 to 83 atoms): 14 to 27 s each on 16 vCPUs (Intel Xeon).", "HSE06 single point, 6 runs (78 to 83 atoms): 45 to 103 s each on 16 vCPUs (Intel Xeon)."]}